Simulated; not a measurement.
{"formula": "SrY2H8", "space_group": "Immm", "property": "band gap", "method": {"name": "HSE06, without phonons or spin–orbit coupling, but for the values that name the coupling", "program": "dft", "known_error": "In our tests on 150 semiconductors to which it gave 1 to 4 eV, HSE06 missed the measured gap by 0.3 eV on average, and was up to about 1 eV too narrow in ionic ones."}, "notes": ["HSE06's band edges were sought on its k-mesh, at points where the ground state's bands lie at or near their edges, and where its own levels pointed to a narrower gap. So a place that symmetry doesn't fix is usually taken from those bands, and is only rough.", "Coordinates of k are in the reciprocal axes of the conventional cell."], "values": {"band_gap_eV": 1.7, "gap_type": "indirect", "valence_top_at": "near k = (0, 0.28, 1)", "conduction_bottom_at": "near k = (0.42, 0.03, 1)", "least_direct_gap_eV": 2.36, "least_direct_gap_at": "near k = (0, 0.3, 1)", "band_gap_with_spin_orbit_eV": 1.7}, "structure": {"cell": {"a": 3.69, "b": 5.481, "c": 11.204}, "sites": [["Sr", "2a", 0, 0, 0], ["Y", "4i", 0, 0, 0.3204], ["H", "4h", 0, 0.1999, 0.5], ["H", "4j", 0.5, 0, 0.1735], ["H", "8l", 0, 0.2813, 0.1633]], "relaxed_in": "r²SCAN", "starting_structure": "a guess, made by putting other elements into a known structure and scaling its cell"}, "ground_state": {"method": "r²SCAN", "program": "dft", "energy_above_hull_meV_per_atom": 35, "band_gap_eV": 1.36, "magnetic_order": "none"}, "notes_on_the_results": {"notes": ["Spin–orbit coupling doesn't change the gap in r²SCAN on this structure, and so is taken not to change HSE06's."]}, "run_times": {"this_property": ["HSE06 single point with band energies (11 atoms, 135 k-points, bands at 7 k-points): 11 s on 16 vCPUs (Intel Xeon).", "r²SCAN+SOC single point with band energies (11 atoms, 72 k-points, with a search for the band edges over many further k-points): 6 s on 16 vCPUs (Intel Xeon).", "Together these used 4.5 vCPU-minutes.", "Of these, the runs added for a study of the band edges with spin–orbit coupling (methods run: r²SCAN+SOC) used 96 vCPU-seconds.", "A calculation may also rest on runs that weren't added for it."]}}